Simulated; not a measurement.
{"series": "Wet etching of Si(OH)₃–NH₂ by OH⁻", "what_changes": "the number of explicit waters", "about": "These values are gathered from the members' own records, and the series may have further members that aren't given here. A pair of members is compared in the methods that have both. The methods disagree on it if two put it in opposite orders, each by more than any stated margin, and it's otherwise too close to tell if one is within that margin. Signs are counted likewise. A percentage is null where the mean size is within the margin. Agreement between methods doesn't show that they're right.", "quantities": [{"quantity": "the free-energy barrier at 25 °C, in kJ/mol, as the largest rise from the separate reactants, their complex or an intermediate", "methods_and_checks": ["Each cluster is a free molecule, whose name gives the bond that breaks after a dash, or as atoms 1 and 2 of its SMILES, and one step's rate isn't a film's etch rate. The functionals' values are def2-TZVPD single points by PySCF 2.15.1, in SMD water unless another continuum is named, on B3LYP-D4's structures, which a learned potential proposed, and with B3LYP-D4's vibrations. Any CCSD(T) is Psi4 1.11's DLPNO, with MP2's correction to the basis limit and ωB97M-V's solvation. The separate reactants are the cluster alone, and the etchant with its waters, each at 1 mol/L but for water, which is pure. Every method's barrier is along the path whose top is the lowest found by ωB97M-V, though it may start from a minimum beside that path, and every method's highest free energy is on that same path, which needn't be the lowest by the other methods. These calculations missed their check against measurements. ωB97M-V's barriers are 13 kJ/mol (17%) off on average for molecules in water, and order 49 of 53 clearly different pairs rightly, but its differences are about as far off as the measured ones are large. Against films' etch rates it's 27 kJ/mol (30%) off for Si, Ge and their compounds, and 44 (54%) too low for metals' oxides. It orders only 24 of 35 clear pairs of films rightly, and wrongly makes nitride faster than silica in dilute HF, and Ge slower than Si in H₂O₂.", {"for": ["no further water molecules", "1 further water molecule"], "about": "The continuum alone hydrates a small ion too weakly, so with few waters the separate reactants lie too high, by tens of kJ/mol where there are none, and the levels above them are too low. The barrier can still be much higher, with so little water to carry a proton or hydrate the group that leaves."}, "Water's own path also runs in such a bath, so a barrier above water's doesn't mean that this etchant slows the step."], "members": [{"member": "no further water molecules", "note": "Associative.", "ωB97M-V": 85.1, "PBE0-D3(BJ)": 88.7, "r²SCAN-D4": 83.6, "LC-ωPBE-D3(BJ)": 87.9, "CCSD(T)": 90.9, "ωB97M-V in C-PCM": 100.3}, {"member": "1 further water molecule", "note": "Associative.", "ωB97M-V": 46.7, "PBE0-D3(BJ)": 52.8, "r²SCAN-D4": 47.9, "LC-ωPBE-D3(BJ)": 49.8, "CCSD(T)": 50.6, "ωB97M-V in C-PCM": 39.2}, {"member": "2 further water molecules", "note": "Associative.", "ωB97M-V": 44.3, "PBE0-D3(BJ)": 51.2, "r²SCAN-D4": 46.0, "LC-ωPBE-D3(BJ)": 45.9, "CCSD(T)": 48.2, "ωB97M-V in C-PCM": 36.4}, {"member": "3 further water molecules", "note": "Associative.", "ωB97M-V": 46.8, "PBE0-D3(BJ)": 52.6, "r²SCAN-D4": 50.9, "LC-ωPBE-D3(BJ)": 48.3, "CCSD(T)": 48.7, "ωB97M-V in C-PCM": 50.0}, {"member": "4 further water molecules", "note": "Associative.", "ωB97M-V": 47.2, "PBE0-D3(BJ)": 54.7, "r²SCAN-D4": 53.4, "LC-ωPBE-D3(BJ)": 54.2, "CCSD(T)": 51.5, "ωB97M-V in C-PCM": 47.7}, {"member": "6 further water molecules", "note": "Associative.", "ωB97M-V": 49.5, "PBE0-D3(BJ)": 53.2, "r²SCAN-D4": 46.0, "LC-ωPBE-D3(BJ)": 46.6, "ωB97M-V in C-PCM": 56.5}], "agreement": {"margin": 4.0, "all methods": {"on_each_member's_sign": {"agree": 6, "disagree": 0}, "on_each_pair's_order": {"agree": 5, "disagree": 2, "too_close_to_tell": 8}}, "PBE0-D3(BJ) against ωB97M-V": {"on_each_member's_sign": {"agree": 6, "disagree": 0}, "on_each_pair's_order": {"agree": 5, "disagree": 0, "too_close_to_tell": 10}, "mean_difference": 5.6, "mean_absolute_difference_as_percent_of_the_mean_size": 10.5, "mean_absolute_difference_in_changes_between_members_as_percent_of_their_mean_size": 13.8}, "r²SCAN-D4 against ωB97M-V": {"on_each_member's_sign": {"agree": 6, "disagree": 0}, "on_each_pair's_order": {"agree": 5, "disagree": 0, "too_close_to_tell": 10}, "mean_difference": 1.37, "mean_absolute_difference_as_percent_of_the_mean_size": 5.7, "mean_absolute_difference_in_changes_between_members_as_percent_of_their_mean_size": 30.9}, "LC-ωPBE-D3(BJ) against ωB97M-V": {"on_each_member's_sign": {"agree": 6, "disagree": 0}, "on_each_pair's_order": {"agree": 5, "disagree": 0, "too_close_to_tell": 10}, "mean_difference": 2.18, "mean_absolute_difference_as_percent_of_the_mean_size": 5.9, "mean_absolute_difference_in_changes_between_members_as_percent_of_their_mean_size": 26.1}, "ωB97M-V in C-PCM against ωB97M-V": {"on_each_member's_sign": {"agree": 6, "disagree": 0}, "on_each_pair's_order": {"agree": 6, "disagree": 0, "too_close_to_tell": 9}, "mean_difference": 1.75, "mean_absolute_difference_as_percent_of_the_mean_size": 12.9, "mean_absolute_difference_in_changes_between_members_as_percent_of_their_mean_size": 76.0}, "CCSD(T) against ωB97M-V": {"on_each_member's_sign": {"agree": 5, "disagree": 0}, "on_each_pair's_order": {"agree": 4, "disagree": 0, "too_close_to_tell": 6}, "mean_difference": 3.96, "mean_absolute_difference_as_percent_of_the_mean_size": 7.3, "mean_absolute_difference_in_changes_between_members_as_percent_of_their_mean_size": 10.0}}}, {"quantity": "the path's highest free energy above the separate reactants at 25 °C, in kJ/mol", "methods_and_checks": ["Each cluster is a free molecule, whose name gives the bond that breaks after a dash, or as atoms 1 and 2 of its SMILES, and one step's rate isn't a film's etch rate. The functionals' values are def2-TZVPD single points by PySCF 2.15.1, in SMD water unless another continuum is named, on B3LYP-D4's structures, which a learned potential proposed, and with B3LYP-D4's vibrations. Any CCSD(T) is Psi4 1.11's DLPNO, with MP2's correction to the basis limit and ωB97M-V's solvation. The separate reactants are the cluster alone, and the etchant with its waters, each at 1 mol/L but for water, which is pure. Every method's barrier is along the path whose top is the lowest found by ωB97M-V, though it may start from a minimum beside that path, and every method's highest free energy is on that same path, which needn't be the lowest by the other methods. These calculations missed their check against measurements. ωB97M-V's barriers are 13 kJ/mol (17%) off on average for molecules in water, and order 49 of 53 clearly different pairs rightly, but its differences are about as far off as the measured ones are large. Against films' etch rates it's 27 kJ/mol (30%) off for Si, Ge and their compounds, and 44 (54%) too low for metals' oxides. It orders only 24 of 35 clear pairs of films rightly, and wrongly makes nitride faster than silica in dilute HF, and Ge slower than Si in H₂O₂.", {"for": ["no further water molecules", "1 further water molecule"], "about": "The continuum alone hydrates a small ion too weakly, so with few waters the separate reactants lie too high, by tens of kJ/mol where there are none, and the levels above them are too low. The barrier can still be much higher, with so little water to carry a proton or hydrate the group that leaves."}, "Water's own path also runs in such a bath, so a barrier above water's doesn't mean that this etchant slows the step."], "members": [{"member": "no further water molecules", "ωB97M-V": 40.9, "PBE0-D3(BJ)": 40.8, "r²SCAN-D4": 32.6, "LC-ωPBE-D3(BJ)": 46.0, "CCSD(T)": 44.7, "ωB97M-V in C-PCM": 37.3}, {"member": "1 further water molecule", "ωB97M-V": 28.1, "PBE0-D3(BJ)": 30.8, "r²SCAN-D4": 24.5, "LC-ωPBE-D3(BJ)": 34.5, "CCSD(T)": 29.9, "ωB97M-V in C-PCM": 12.3}, {"member": "2 further water molecules", "ωB97M-V": 38.8, "PBE0-D3(BJ)": 42.1, "r²SCAN-D4": 34.7, "LC-ωPBE-D3(BJ)": 45.6, "CCSD(T)": 41.4, "ωB97M-V in C-PCM": 27.9}, {"member": "3 further water molecules", "ωB97M-V": 41.7, "PBE0-D3(BJ)": 45.2, "r²SCAN-D4": 38.9, "LC-ωPBE-D3(BJ)": 48.3, "CCSD(T)": 44.3, "ωB97M-V in C-PCM": 43.4}, {"member": "4 further water molecules", "ωB97M-V": 47.2, "PBE0-D3(BJ)": 48.0, "r²SCAN-D4": 44.6, "LC-ωPBE-D3(BJ)": 54.2, "CCSD(T)": 51.5, "ωB97M-V in C-PCM": 42.5}, {"member": "6 further water molecules", "ωB97M-V": 40.5, "PBE0-D3(BJ)": 37.3, "r²SCAN-D4": 27.2, "LC-ωPBE-D3(BJ)": 42.8, "ωB97M-V in C-PCM": 43.1}], "agreement": {"margin": 4.0, "all methods": {"on_each_member's_sign": {"agree": 6, "disagree": 0}, "on_each_pair's_order": {"agree": 6, "disagree": 2, "too_close_to_tell": 7}}, "PBE0-D3(BJ) against ωB97M-V": {"on_each_member's_sign": {"agree": 6, "disagree": 0}, "on_each_pair's_order": {"agree": 8, "disagree": 0, "too_close_to_tell": 7}, "mean_difference": 1.17, "mean_absolute_difference_as_percent_of_the_mean_size": 5.7, "mean_absolute_difference_in_changes_between_members_as_percent_of_their_mean_size": 43.6}, "r²SCAN-D4 against ωB97M-V": {"on_each_member's_sign": {"agree": 6, "disagree": 0}, "on_each_pair's_order": {"agree": 8, "disagree": 0, "too_close_to_tell": 7}, "mean_difference": -5.78, "mean_absolute_difference_as_percent_of_the_mean_size": 14.6, "mean_absolute_difference_in_changes_between_members_as_percent_of_their_mean_size": 67.4}, "LC-ωPBE-D3(BJ) against ωB97M-V": {"on_each_member's_sign": {"agree": 6, "disagree": 0}, "on_each_pair's_order": {"agree": 9, "disagree": 0, "too_close_to_tell": 6}, "mean_difference": 5.7, "mean_absolute_difference_as_percent_of_the_mean_size": 14.4, "mean_absolute_difference_in_changes_between_members_as_percent_of_their_mean_size": 27.5}, "ωB97M-V in C-PCM against ωB97M-V": {"on_each_member's_sign": {"agree": 6, "disagree": 0}, "on_each_pair's_order": {"agree": 7, "disagree": 0, "too_close_to_tell": 8}, "mean_difference": -5.12, "mean_absolute_difference_as_percent_of_the_mean_size": 16.6, "mean_absolute_difference_in_changes_between_members_as_percent_of_their_mean_size": 125.1}, "CCSD(T) against ωB97M-V": {"on_each_member's_sign": {"agree": 5, "disagree": 0}, "on_each_pair's_order": {"agree": 7, "disagree": 0, "too_close_to_tell": 3}, "mean_difference": 3.02, "mean_absolute_difference_as_percent_of_the_mean_size": 7.7, "mean_absolute_difference_in_changes_between_members_as_percent_of_their_mean_size": 15.1}}}]}